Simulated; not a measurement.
{"formula": "RaAl2Br8", "space_group": "P2/c", "property": "phonon spectrum", "method": {"name": "harmonic phonons by finite displacements in r²SCAN+rVV10", "program": "Our DFT code for the forces and phonopy 4.13 for the interpolation, with our own scripts for the force constants and sums", "known_error": "In our tests of r²SCAN, 11 of 136 crystals with a measured structure had an imaginary mode, and in 7 crystals whose lowest mode was at 20i to 73i cm⁻¹, VASP's lay within 9 cm⁻¹ of it."}, "notes": ["The LO–TO splitting is from Born charges and ε∞ found by perturbation theory in our DFT code with r²SCAN.", "The optical frequencies at Γ are without the shift of the longitudinal modes.", "The zone's boundary is listed only where a wave doubles the cell.", "A negative frequency is an imaginary one.", "Wavevectors q are in the reciprocal axes of the conventional cell.", "The vibrations are calculated without spin–orbit coupling, which can shift them with such heavy atoms.", "The remaining notes are on the crystal's structure and ground state.", "Nearly all the compounds of Ra from which the hull is built are copies of like elements' compounds, so a missing competing phase is likelier than usual.", "The gap of a halide in r²SCAN+rVV10 is typically 25 to 35% too narrow, by our tests."], "caution": "Some of these results are doubtful; see the notes after them.", "values": {"has_imaginary_modes": null, "highest_frequency_cm-1": 433, "optical_frequencies_at_gamma_cm-1": [9, 10, 24, 24, 25, 34, 34, 38, 40, 41, 42, 43, 44, 48, 52, 53, 57, 58, 60, 60, 61, 69, 69, 71, 71, 75, 77, 84, 87, 88, 93, 96, 97, 99, 100, 110, 111, 112, 112, 114, 117, 118, 118, 126, 129, 129, 131, 209, 210, 211, 212, 386, 388, 390, 390, 398, 400, 402, 402, 404, 407, 410, 426], "highest_longitudinal_frequency_at_gamma_cm-1": 433, "frequencies_at_zone_boundary_cm-1": {"q = (1/2, 0, 0)": [-6, -3, 12, 15, 17, 23, 24, 28, 32, 34, 36, 37, 40, 43, 46, 48, 50, 50, 51, 53, 58, 59, 60, 62, 64, 65, 74, 74, 77, 78, 86, 86, 89, 90, 95, 96, 98, 101, 110, 111, 112, 113, 114, 115, 118, 120, 125, 128, 128, 137, 209, 210, 212, 212, 390, 391, 391, 392, 399, 400, 403, 405, 406, 411, 416, 420], "q = (1/2, 1/2, 0)": [8, 13, 22, 26, 26, 29, 30, 30, 34, 35, 36, 40, 40, 41, 43, 46, 46, 48, 48, 54, 57, 61, 63, 65, 66, 68, 70, 75, 75, 84, 86, 90, 90, 94, 95, 96, 99, 101, 109, 110, 112, 113, 114, 114, 118, 118, 127, 127, 127, 130, 209, 210, 210, 210, 383, 389, 390, 391, 398, 400, 403, 407, 414, 416, 419, 419], "q = (1/2, 0, 1/2)": [11, 11, 16, 16, 23, 23, 23, 23, 29, 29, 37, 37, 42, 42, 47, 47, 52, 52, 56, 56, 58, 58, 60, 60, 67, 67, 70, 70, 77, 77, 86, 86, 91, 91, 97, 97, 98, 98, 111, 111, 112, 112, 114, 114, 118, 118, 127, 127, 133, 133, 210, 210, 211, 211, 390, 390, 394, 394, 398, 398, 402, 402, 410, 410, 419, 419], "q = (0, 1/2, 0)": [12, 14, 22, 23, 25, 28, 29, 33, 34, 34, 40, 41, 41, 44, 44, 45, 47, 50, 51, 54, 57, 58, 62, 64, 64, 69, 71, 74, 78, 84, 85, 89, 91, 92, 95, 97, 100, 103, 109, 110, 111, 111, 112, 113, 120, 121, 126, 128, 128, 130, 209, 209, 210, 210, 388, 391, 391, 394, 394, 399, 401, 404, 405, 411, 426, 430], "q = (0, 0, 1/2)": [13, 13, 16, 16, 20, 20, 25, 25, 29, 29, 34, 34, 44, 44, 46, 46, 53, 53, 54, 54, 59, 59, 59, 59, 70, 70, 72, 72, 74, 74, 87, 87, 91, 91, 98, 98, 100, 100, 111, 111, 112, 112, 115, 115, 118, 118, 128, 128, 130, 130, 210, 210, 211, 211, 387, 387, 391, 391, 399, 399, 403, 403, 409, 409, 427, 427], "q = (0, 1/2, 1/2)": [14, 14, 23, 23, 25, 25, 29, 29, 33, 33, 37, 37, 43, 43, 48, 48, 49, 49, 54, 54, 59, 59, 61, 61, 66, 66, 74, 74, 80, 80, 88, 88, 92, 92, 95, 95, 101, 101, 109, 109, 111, 111, 112, 112, 121, 121, 127, 127, 129, 129, 209, 209, 210, 210, 390, 390, 393, 393, 396, 396, 400, 400, 410, 410, 428, 428], "q = (1/2, 1/2, 1/2)": [18, 18, 22, 22, 26, 26, 29, 29, 33, 33, 34, 34, 42, 42, 45, 45, 46, 46, 56, 56, 59, 59, 62, 62, 68, 68, 72, 72, 81, 81, 89, 89, 91, 91, 96, 96, 99, 99, 109, 109, 112, 112, 114, 114, 118, 118, 127, 127, 129, 129, 209, 209, 210, 210, 387, 387, 393, 393, 396, 396, 401, 401, 417, 417, 420, 420]}, "dispersion_cm-1": {"(ζ, 0, 0)": {"ζ = 0": [0, 0, 0, 9, 10, 24, 24, 25, 34, 34, 38, 40, 41, 42, 43, 44, 48, 52, 53, 57, 57, 60, 60, 61, 69, 71, 71, 71, 76, 77, 84, 87, 88, 93, 96, 97, 99, 100, 110, 111, 112, 113, 113, 117, 118, 118, 125, 129, 129, 136, 209, 209, 212, 212, 386, 389, 390, 393, 400, 402, 402, 403, 407, 410, 416, 426], "ζ = 1/4*": [5, 7, 9, 10, 18, 18, 24, 25, 32, 36, 37, 38, 40, 42, 44, 46, 50, 50, 53, 56, 57, 58, 61, 61, 67, 68, 73, 74, 76, 77, 85, 87, 88, 91, 96, 96, 98, 101, 110, 111, 112, 113, 114, 116, 118, 119, 126, 128, 129, 137, 209, 210, 212, 212, 388, 389, 391, 392, 400, 400, 403, 405, 406, 411, 416, 423], "ζ = 1/2": [-6, -3, 12, 15, 17, 23, 24, 28, 32, 34, 36, 37, 40, 43, 46, 48, 50, 50, 51, 53, 58, 59, 60, 62, 64, 65, 74, 74, 77, 78, 86, 86, 89, 90, 95, 96, 98, 101, 110, 111, 112, 113, 114, 115, 118, 120, 125, 128, 128, 137, 209, 210, 212, 212, 390, 391, 391, 392, 399, 400, 403, 405, 406, 411, 416, 420]}, "(0, ζ, 0)": {"ζ = 0": [0, 0, 0, 9, 10, 24, 24, 25, 34, 35, 38, 40, 41, 42, 43, 44, 48, 52, 53, 57, 60, 60, 61, 63, 69, 69, 71, 71, 75, 77, 84, 87, 88, 96, 97, 98, 100, 101, 110, 111, 112, 113, 113, 118, 118, 118, 127, 129, 129, 131, 209, 209, 211, 212, 386, 389, 390, 391, 398, 400, 402, 404, 407, 410, 425, 433], "ζ = 1/4*": [8, 12, 14, 16, 18, 25, 26, 32, 34, 37, 39, 40, 42, 42, 45, 45, 48, 48, 52, 56, 57, 60, 61, 64, 66, 67, 71, 73, 75, 80, 85, 88, 90, 95, 96, 99, 99, 101, 110, 110, 111, 112, 114, 115, 118, 120, 126, 128, 129, 130, 209, 209, 211, 211, 387, 390, 391, 392, 398, 398, 402, 406, 407, 409, 423, 432], "ζ = 1/2": [12, 14, 22, 23, 25, 28, 29, 33, 34, 34, 40, 41, 41, 44, 44, 45, 47, 50, 51, 54, 57, 58, 62, 64, 64, 69, 71, 74, 78, 84, 85, 89, 91, 92, 95, 97, 100, 103, 109, 110, 111, 111, 112, 113, 120, 121, 126, 128, 128, 130, 209, 209, 210, 210, 388, 391, 391, 394, 394, 399, 401, 404, 405, 411, 426, 430]}, "(0, 0, ζ)": {"ζ = 0": [0, 0, 0, 10, 15, 24, 24, 25, 34, 35, 38, 40, 42, 43, 43, 44, 48, 52, 53, 57, 57, 60, 61, 65, 69, 69, 71, 71, 75, 77, 85, 87, 88, 93, 96, 99, 100, 101, 110, 111, 112, 113, 115, 117, 118, 118, 125, 129, 129, 131, 209, 209, 211, 212, 386, 389, 390, 391, 400, 400, 402, 402, 407, 410, 426, 429], "ζ = 1/4*": [8, 9, 13, 14, 16, 22, 23, 28, 31, 32, 34, 38, 42, 43, 44, 48, 51, 53, 55, 55, 56, 58, 61, 64, 69, 69, 71, 72, 75, 76, 86, 88, 88, 93, 97, 99, 100, 100, 110, 111, 112, 113, 115, 116, 118, 118, 126, 129, 129, 131, 210, 210, 211, 212, 386, 388, 390, 391, 399, 401, 402, 403, 407, 410, 427, 428], "ζ = 1/2": [13, 13, 16, 16, 20, 20, 25, 25, 29, 29, 34, 34, 44, 44, 46, 46, 53, 53, 54, 54, 59, 59, 59, 59, 70, 70, 72, 72, 74, 74, 87, 87, 91, 91, 98, 98, 100, 100, 111, 111, 112, 112, 115, 115, 118, 118, 128, 128, 130, 130, 210, 210, 211, 211, 387, 387, 391, 391, 399, 399, 403, 403, 409, 409, 427, 427]}}, "density_of_states": {"bin_width_cm-1": 25, "percent_of_modes": [9, 17, 17, 14, 13, 6, 0, 0, 6, 0, 0, 0, 0, 0, 0, 9, 8, 1], "percent_imaginary": 0.1}, "mean_frequency_cm-1": null, "zero_point_energy_meV_per_atom": null, "vibrational_entropy_J_per_K_mol_atoms": null, "isochoric_heat_capacity_J_per_K_mol_atoms": null}, "structure": {"cell": {"a": 8.391, "b": 7.396, "c": 13.069, "beta": 103.9}, "sites": [["Ra", "2e", 0, 0.1422, 0.25], ["Al", "4g", 0.2184, 0.2851, 0.9504], ["Br", "4g", 0.0609, 0.2251, 0.6021], ["Br", "4g", 0.2783, 0.428, 0.4014], ["Br", "4g", 0.3015, 0.2677, 0.1319], ["Br", "4g", 0.3544, 0.0772, 0.8708]], "relaxed_in": "r²SCAN+rVV10", "starting_structure": "a guess, made by putting other elements into another crystal's structure, with its cell estimated from like compounds, by learned potentials and a fit to DFT's volumes"}, "ground_state": {"method": "r²SCAN+rVV10", "program": "our DFT code", "energy_above_hull_meV_per_atom": 0, "magnetic_order": "none"}, "notes_on_the_results": {"notes": ["The force constants are from frozen waves at 8 distinct wavevectors, on a superlattice that is at least 14 Å across. One more wave was calculated, where the interpolation was imaginary. One further wave was calculated apart, and the interpolation doesn't use it.", "It isn't settled whether any mode is imaginary. The lowest calculated mode is 7i cm⁻¹ at q = (1/2, 1/4, 0). That mode's stiffness is within the calculation's noise of zero. It has 72% of its kinetic energy on Br and 26% on Ra. Br moves furthest.", "The sums over the modes don't count as values, since they need every mode to be real, which is in doubt. With every imaginary mode taken as a real one of the same size, the sums over the zone give a mean frequency of 139 cm⁻¹, a zero-point energy of 25.9 meV per atom, and at 298 K an entropy of 46.5 and a heat capacity of 23.4 J/(K·mol of atoms). The lowest gap in the spectrum runs from 137 to 209 cm⁻¹.", "The dispersion's lines are in the reciprocal axes of the conventional cell, and run from Γ up to the wave that doubles the primitive cell. A point with * is interpolated, which is least sure for the lowest branches, and can make a real mode imaginary. At ζ = 0 the longitudinal modes have their shift for that direction. Here the interpolation may well make the lowest modes too soft.", "The remaining notes are on the crystal's structure and ground state.", "The crystal's relaxation moved far from the starting structure."]}, "run_times": {"this_property": ["Our DFT code, r²SCAN+rVV10 single point (22 atoms, 16 k-points): 4.6 min on 4 vCPUs (Intel Xeon).", "Our DFT code, r²SCAN+rVV10 single point, 189 runs: from 76 s (22 atoms, 30 k-points) to 48 min (110 atoms, 6 k-points) on 16 vCPUs (Intel Xeon), summing to 34 h.", "Our DFT code, r²SCAN DFPT permittivity and Born charges with their ground state (22 atoms, 12 k-points, 72-point k-mesh for the field's response in a reduced basis): 5.6 min on 16 vCPUs (Intel Xeon).", "phonopy, phonon spectrum and thermal properties from given force constants (22 atoms): 5 s on 4 vCPUs (AMD EPYC).", "phonopy, phonon density of states from given force constants (22 atoms): 3 s on 4 vCPUs (AMD EPYC).", "phonopy, phonon dispersion from given force constants (22 atoms): 2 s on 4 vCPUs (AMD EPYC).", "Together these used 544 vCPU-hours."]}}